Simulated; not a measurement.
{"film": "amorphous InGaZnO₄", "defect": "one H in an oxygen vacancy", "series": "Single H atoms in oxygen vacancies in amorphous InGaZnO₄, from site to site", "method": "Plane-wave PAW DFT in our DFT code, at the one k-point (¼, ¼, ¼) and at the film's own fixed lattice. r²SCAN found the structures, with the middle of a smooth cutoff at 330 eV in the searches and then at 540 eV. HSE06, DD-PBE0 and HISS are single points at those structures, at 510 eV. DD-PBE0 has 1/ε∞ = 0.276 of exact exchange, by the film's calculated ε∞, and HISS is a double range-separated hybrid. An even number of electrons was relaxed without spin, and then tested for a lower magnetic state in r²SCAN, but in the hybrids only at saddles with a narrow gap. \"HSE06, relaxed\" is no single point, but has each structure converged again in HSE06. At each charge DFT relaxed starting structures about the site, and for a full shell that stayed there a learned potential proposed more. The lowest form at the site was taken, which needn't be the lowest in the cell. Where hops were searched, it then settled, step by step, into any lower minimum that it reaches with its electrons kept, either over less than 0.2 eV or, if that minimum is no hop away, by a way no higher than its lowest hop. Values are for the settled form unless they say otherwise. Only forms with the H on metal were searched, and a hydroxyl beside trapped electrons may lie lower. Further electrons count as the defect's if a metal within 4.2 Å of the H has a good share of them, so their trap may be a new bond beside it. Some starts at −1 moved metals or an O by 1 to 3 Å to make room for one, and how fast such a form arises is unknown. The learned potential followed up only the first round of those starts, and only where that gave a new or lower form. A hop moves an O or H by over 1.5 Å to another site, or changes what an H is bonded to. It keeps any trapped electrons at every minimum and saddle on its way, and in r²SCAN has a barrier back of at least 0.15 eV. Its barrier is r²SCAN's highest saddle over the start, with no zero-point energy or correction for images. Where it has several, those within 0.1 eV of that one were tested too, and some lower ones, as where its prefactor is large. Its rate adds the waiting time over any of them that lengthens the wait by a quarter or more in some method. An untested one may still be the slowest. A rate is along that one way, and counts no time in any minimum but the start. A hop's end may fall further. A single hop may be undone, so these aren't the activation energies of diffusion. Climbing-image nudged elastic bands (NEBs) ran towards the likeliest neighbouring minima. A saddle was sought at each hump, and any that converged was relaxed down both sides, until saddles, or NEBs with no hump, joined the two ends, or a few rounds had run. The lowest hops found are given, with each sort of end in turn. Rates are from harmonic transition-state theory with quantum modes and no thermal expansion, times Skodje and Truhlar's tunnelling factor for a parabolic barrier. A prefactor is one saddle's rate divided by exp(−barrier/kT), so it includes the zero-point energy, which the barrier leaves out. Every method's rate has r²SCAN's prefactor, in which any other mode within 15 cm⁻¹ of zero counts as 15. The modes are the whole cell's, at the lower cutoff. Structures and charges are r²SCAN's. In, Ga and Zn count as bonded to O within 2.65, 2.35 and 2.5 Å, and to H within 2.45, 2.2 and 2.25. A bond to O is broken or made if it passes that by 0.15 Å on both sides. Coordinates are in Å from the O, the vacant site, the H or the middle of two H.", "film's_making": "The film is modelled by 8 cubic, periodic and stoichiometric cells of 168 atoms, with no surface and no hydrogen of their own. A learned potential cooled each from a melt, at 10 K/ps from 1,900 to 700 K, at no pressure. r²SCAN relaxed the cells to zero pressure, though a cube keeps a shear stress of about 1 GPa, and aged them: it put a vacancy (neutral, and +2) or a proton at each O, or a hydride beside each metal atom, relaxed, undid that and relaxed again, and kept any form that was over 0.04 eV lower with no O–O or metal–metal bond. A wider search can still find lower ones. A sputtered or ALD film isn't made so, and its structure may differ.", "known_errors": "At 34 sites r²SCAN's search was repeated with twice the effort and another seed. Of their 50 lowest barriers, 37 stayed within 0.05 eV. The rest moved by a median of 24%, and three several-fold, mostly as the defect began in another form. At the full cutoff and with opposite finite differences, 12 hops' r²SCAN prefactors moved by 0.08 of a decade (root mean square; 20%), but the harmonic approximation itself wasn't tested. Converged again in cells eight times as large, in r²SCAN at the lower cutoff, 61 barriers moved by 0.10 eV (root mean square; 12% of their mean), and most where the defect rearranges the film widely. Nine more had saddles whose filled level lay over r²SCAN's conduction edge or within 0.3 eV of it, and at least four of those ionised. Even with their electrons kept at the defect, the nine fell by 25% on average (17% in HSE06 at those structures), and two by over 75%. At the same structures, 31 r²SCAN barriers differed in VASP by 0.05 eV (root mean square; 6%). Against the RPA at the same structures, 36 barriers of defects with H were on average 12% lower in r²SCAN, and 7 to 8% in HSE06 and DD-PBE0, while HISS's scattered by 12%. For 24 of bare vacancies, the root mean square difference was 5% in HSE06 and DD-PBE0, 10% in r²SCAN and 14% in HISS.", "lab_check": "We found no measured barrier or rate that is known to be this defect's, so these values are unchecked. Models of films' anneals and transistors' drift that were built on like calculations have missed their tests against measurements.", "cell": {"atoms": "In24 Ga24 Zn24 O96", "side_Å": 12.92, "film's_density_g/cm³": 5.84}, "site": "cell 8, site 126 (Ga2Zn), an O that was chosen at random, apart from its cell's others", "charges": [{"charge": "+1", "start": {"vacant_O_site_in_the_perfect_film": {"its_metals_(and_how_many_O_each_has)": "Ga at 1.84 Å (4 O), Ga at 1.88 Å (4 O), Zn at 2.03 Å (4 O)", "Bader_charge_e": -1.33, "electron's_potential_energy_over_the_mean_at_O_eV": -0.08}, "hydrogen_is": "H on metal", "hydrogen": [{"nearest_O_Å": 2.555, "its_metals": "Ga at 1.55 Å (3 O)", "Bader_charge_e": -0.36}]}, "search": "62 relaxations at neighbouring places, 53 NEBs and 74 saddles", "ionising": "It can give electrons to the conduction band, as it becomes a hydroxyl. In r²SCAN the lowest such way found has its top 1.52 eV over the start. That is only an upper bound, and has no rate, since the band lies well over its true edge at this k-point.", "hops": [{"hop": "from H on metal to a hydroxyl", "saddles_on_the_way": 1, "H_moves_Å": [1.91], "film's_change": {"furthest_move": "Zn by 0.25 Å"}, "saddle": {"its_unstable_mode_moves_most": "H", "hydrogen": [{"nearest_O_Å": 1.296, "next_O_Å": 2.77, "between_those_O_Å": 3.24, "nearest_O's_metals": "Ga at 1.92 Å (4 O), Zn at 2.13 Å (4 O), In at 2.27 Å (6 O)", "Bader_charge_e": 0.17}], "atoms_within_3.5_Å_of_the_moving_H_xyz": "H 0.00 0.00 0.00; O -0.14 1.21 -0.45; Ga 0.52 -1.75 -0.48; Zn -0.84 0.08 -2.11; Ga 1.69 1.70 -0.16; O 0.60 -1.31 -2.36; O -2.54 -0.71 -1.53; O -2.46 -1.00 1.54; O 2.76 0.64 -1.23; O 1.87 1.83 1.66; O 0.05 -0.59 3.24; O -0.73 -3.18 -0.58; O 2.17 -2.63 -0.32; In -2.58 -2.29 -0.15", "imaginary_wavenumber_cm⁻¹": 1379}, "end": {"hydrogen_is": "a hydroxyl", "hydrogen": [{"nearest_O_Å": 0.976, "next_O_Å": 2.79, "between_those_O_Å": 3.66, "nearest_O's_metals": "Ga at 2.00 Å (4 O), Zn at 2.26 Å (4 O), In at 2.28 Å (6 O)", "Bader_charge_e": 0.6}], "trapped_electrons": {"of_the_highest_filled_level": "Ga with 3 O has 15% (and gains 0.64 e)"}}, "end_over_the_start_eV": {"r²SCAN": 0.47, "HSE06": 0.63, "DD-PBE0": 0.77, "HISS": 1.12, "HSE06, relaxed": 0.58}, "barrier_eV": {"r²SCAN": 1.1, "HSE06": 1.19, "DD-PBE0": 1.25, "HISS": 1.48, "HSE06, relaxed": 1.19}, "barrier's_range_across_methods": {"eV": 0.39, "percent_of_their_mean": 31}, "zero-point_change_eV": -0.1, "rates": {"100 °C": {"prefactor_THz": 820.0, "log10_of_the_rate_per_second": {"r²SCAN": 0.1, "HSE06": -1.2, "DD-PBE0": -2.0, "HISS": -5.1, "HSE06, relaxed": -1.1}, "range_in_decades": 5.2, "H's_rate_over_D's": 5.5}, "250 °C": {"prefactor_THz": 170.0, "log10_of_the_rate_per_second": {"r²SCAN": 3.6, "HSE06": 2.8, "DD-PBE0": 2.2, "HISS": -0.1, "HSE06, relaxed": 2.8}, "range_in_decades": 3.7, "H's_rate_over_D's": 2.5}, "400 °C": {"prefactor_THz": 97.0, "log10_of_the_rate_per_second": {"r²SCAN": 5.8, "HSE06": 5.1, "DD-PBE0": 4.6, "HISS": 2.9, "HSE06, relaxed": 5.1}, "range_in_decades": 2.9, "H's_rate_over_D's": 2.0}}, "notes": ["At the end, in r²SCAN, HSE06 and HISS, the highest filled level lies over the conduction edge or within 0.3 eV of it, so in a larger cell the band may take its electrons.", "At the end, in HSE06, DD-PBE0 and HISS, two electrons are unpaired, though the structure was found without spin.", "At the end, the program warns of gap_may_close in HSE06, DD-PBE0 and HISS."]}, {"hop": "from H on metal to a hydroxyl", "saddles_on_the_way": 2, "H_moves_Å": [2.85], "film's_change": {"furthest_move": "Ga by 1.30 Å", "move_over_0.5_Å": "1 Ga and 1 O", "bonds_broken": "1 Ga–O and 1 Zn–O"}, "saddle": {"its_unstable_mode_moves_most": "H", "hydrogen": [{"nearest_O_Å": 1.364, "next_O_Å": 2.48, "between_those_O_Å": 2.97, "nearest_O's_metals": "In at 2.17 Å (5 O), In at 2.22 Å (5 O), In at 2.27 Å (6 O)", "its_metals": "Ga at 1.82 Å (3 O), Ga at 2.02 Å (3 O), In at 2.38 Å (5 O)", "Bader_charge_e": -0.03}], "atoms_within_3.5_Å_of_the_moving_H_xyz": "H 0.00 0.00 0.00; O 1.18 0.05 0.68; Ga -0.49 1.58 -0.75; Ga -1.08 -1.09 -1.30; In 0.03 -1.10 2.11; O 0.51 -2.03 -1.33; In 2.09 -0.76 -1.24; O 0.92 1.30 -1.99; O 0.02 2.50 0.78; O -1.38 -2.27 1.26; O -1.69 0.17 2.47; In 1.85 1.86 1.76; O -2.06 2.21 -1.43; O -1.20 -0.49 -3.10", "imaginary_wavenumber_cm⁻¹": 1341}, "end": {"hydrogen_is": "a hydroxyl", "hydrogen": [{"nearest_O_Å": 0.974, "next_O_Å": 2.06, "between_those_O_Å": 2.92, "nearest_O's_metals": "In at 2.22 Å (6 O), In at 2.24 Å (5 O), In at 2.46 Å (6 O)", "Bader_charge_e": 0.56}], "trapped_electrons": {"of_the_highest_filled_level": "Ga with 3 O has 19% (and gains 0.63 e), Ga with 3 O has 17% (and gains 0.58 e)", "closest_of_those_metals": "Ga–Ga at 2.52 Å, against 3.28 in the perfect film"}}, "end_over_the_start_eV": {"r²SCAN": 0.79, "HSE06": 0.76, "DD-PBE0": 0.8, "HISS": 1.0, "HSE06, relaxed": 0.77}, "barrier_eV": {"r²SCAN": 1.52, "HSE06": 1.54, "DD-PBE0": 1.59, "HISS": 1.78, "HSE06, relaxed": 1.54}, "barrier's_range_across_methods": {"eV": 0.26, "percent_of_their_mean": 16}, "zero-point_change_eV": -0.07, "rates": {"100 °C": {"prefactor_THz": 670.0, "log10_of_the_rate_per_second": {"r²SCAN": -5.7, "HSE06": -6.0, "DD-PBE0": -6.6, "HISS": -9.2, "HSE06, relaxed": -6.0}, "range_in_decades": 3.5, "H's_rate_over_D's": 4.3}, "250 °C": {"prefactor_THz": 200.0, "log10_of_the_rate_per_second": {"r²SCAN": -0.4, "HSE06": -0.6, "DD-PBE0": -1.0, "HISS": -2.8, "HSE06, relaxed": -0.6}, "range_in_decades": 2.5, "H's_rate_over_D's": 2.2}, "400 °C": {"prefactor_THz": 130.0, "log10_of_the_rate_per_second": {"r²SCAN": 2.7, "HSE06": 2.6, "DD-PBE0": 2.2, "HISS": 0.8, "HSE06, relaxed": 2.6}, "range_in_decades": 1.9, "H's_rate_over_D's": 1.8}}}, {"hop": "H moves among the metals", "saddles_on_the_way": 4, "H_moves_Å": [5.16], "film's_change": {"furthest_move": "Ga by 1.00 Å", "move_over_0.5_Å": "2 Ga, 5 O and 2 Zn", "bonds_broken": "1 In–O, 1 Ga–O and 1 Zn–O", "bonds_made": "1 In–O, 2 Ga–O and 3 Zn–O"}, "saddle": {"its_unstable_mode_moves_most": "H", "hydrogen": [{"nearest_O_Å": 2.18, "its_metals": "Zn at 1.54 Å (2 O), Zn at 2.09 Å (4 O)", "Bader_charge_e": -0.36}], "atoms_within_3.5_Å_of_the_moving_H_xyz": "H 0.00 0.00 0.00; Zn -1.43 0.15 0.55; Zn 1.65 -0.51 -1.18; O 0.31 -1.90 -1.02; O 2.23 0.43 0.57; Ga 1.13 1.53 1.62; O -0.74 1.56 1.81; O -0.52 2.69 -0.98; Ga 0.20 -2.98 0.37; O -1.82 0.38 -2.47; O 0.93 -0.27 -2.97; O -3.03 -0.85 0.35; Ga -0.80 -0.87 -3.29", "imaginary_wavenumber_cm⁻¹": 254}, "end": {"hydrogen_is": "H on metal", "hydrogen": [{"nearest_O_Å": 2.613, "its_metals": "Zn at 1.68 Å (4 O), Zn at 1.72 Å (3 O)", "Bader_charge_e": -0.44}]}, "end_over_the_start_eV": {"r²SCAN": 0.5, "HSE06": 0.43, "DD-PBE0": 0.42, "HISS": 0.42, "HSE06, relaxed": 0.44}, "barrier_eV": {"r²SCAN": 2.35, "HSE06": 2.34, "DD-PBE0": 2.35, "HISS": 2.38, "HSE06, relaxed": 2.34}, "barrier's_range_across_methods": {"eV": 0.04, "percent_of_their_mean": 2}, "zero-point_change_eV": 0.02, "rates": {"100 °C": {"prefactor_THz": 13.0, "log10_of_the_rate_per_second": {"r²SCAN": -18.7, "HSE06": -18.5, "DD-PBE0": -18.6, "HISS": -19.1, "HSE06, relaxed": -18.5}, "range_in_decades": 0.6, "H's_rate_over_D's": 1.4}, "250 °C": {"prefactor_THz": 15.0, "log10_of_the_rate_per_second": {"r²SCAN": -9.5, "HSE06": -9.4, "DD-PBE0": -9.4, "HISS": -9.8, "HSE06, relaxed": -9.3}, "range_in_decades": 0.4, "H's_rate_over_D's": 1.4}, "400 °C": {"prefactor_THz": 16.0, "log10_of_the_rate_per_second": {"r²SCAN": -4.4, "HSE06": -4.3, "DD-PBE0": -4.3, "HISS": -4.6, "HSE06, relaxed": -4.3}, "range_in_decades": 0.3, "H's_rate_over_D's": 1.3}}}], "notes": ["The search ended while the defect was still finding lower forms, so few of this one's hops were tried."]}], "note_on_the_runs": "A run of rough relaxations has up to four, with the time of all and the steps of the longest.", "run_times": ["rough r²SCAN relaxations of a search, in our DFT code, 13 runs (168 atoms): 302 to 612 s each on 8 vCPUs (AMD EPYC, Intel Xeon).", "rough r²SCAN bands, with their saddles and descents, in our DFT code, 53 runs (168 atoms): 183 to 2,948 s each on 8 vCPUs (AMD EPYC, AMD EPYC 9755).", "rough r²SCAN relaxations of a search, in our DFT code, 9 runs (168 atoms): 562 to 1,657 s each on 4 vCPUs (AMD EPYC, AMD EPYC 9755, Intel Xeon).", "r²SCAN saddle search and single point, in our DFT code, 4 runs (168 atoms): 196 to 317 s each on 8 vCPUs (AMD EPYC, AMD EPYC 9755, Intel Xeon).", "single points in HSE06, DD-PBE0, HISS, with the search for lower states, in our DFT code, 4 runs (168 atoms): 39 to 129 s each on one H100.", "HSE06 saddle search and single point, in our DFT code, 2 runs (168 atoms): 31 s each on one H100.", "r²SCAN relaxation and single point, in our DFT code, 3 runs (168 atoms): 208 to 543 s each on 8 vCPUs (AMD EPYC, AMD EPYC 9755).", "HSE06 relaxation and single point, in our DFT code, 2 runs (168 atoms): 23 to 52 s each on one H100.", "the whole cell's rough r²SCAN force constants, by finite differences, in our DFT code, 3 runs (168 atoms): 170 to 173 s each on one H100.", "single points in HSE06, DD-PBE0, HISS, with the search for lower states, in our DFT code, 2 runs (168 atoms): 38 to 50 s each on one H200.", "HSE06 saddle search and single point, in our DFT code (168 atoms): 31 s on one H200.", "HSE06 relaxation and single point, in our DFT code (168 atoms): 22 s on one H200.", "the whole cell's rough r²SCAN force constants, by finite differences, in our DFT code (168 atoms): 188 s on one H200."]}